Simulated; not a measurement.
{"formula": "La4Al3Sn", "space_group": "Pmm2", "property": "plasma frequency and Fermi velocity", "method": {"name": "r²SCAN", "program": "The DFT code and BoltzTraP2 26.3.1", "known_error": "In our tests on 28 metals, its plasma frequencies missed the measured ones by 13% in the median and were mostly too high, most of all in the magnets Fe and FeSn, at 1.7 and 2.6 times the measured."}, "notes": ["BoltzTraP2 interpolated the bands from 550 irreducible k-points. The sums over the Fermi surface are at 300 K, without spin–orbit coupling. The plasma frequency is Drude's, unscreened. All electrons are taken to have one mean free path λ, which isn't calculated. Correlations that make electrons heavier are left out.", "These are the figures of the magnetic order that is given, and can change much with that order.", "The remaining notes are on the crystal's structure and ground state.", "r²SCAN can give a metal moments that are too large, or that the real one lacks, and can choose the wrong order."], "structure": {"cell": {"a": 4.378, "b": 4.719, "c": 11.853}, "sites": [["La", "1a", 0, 0, 0], ["La", "1b", 0, 0.5, 0.4948], ["La", "1c", 0.5, 0, 0.7109], ["La", "1d", 0.5, 0.5, 0.2177], ["Al", "1a", 0, 0, 0.2901], ["Al", "1b", 0, 0.5, 0.7821], ["Al", "1c", 0.5, 0, 0.4212], ["Sn", "1d", 0.5, 0.5, 0.9264]], "relaxed_in": "r²SCAN", "starting_structure": "a guess, made by putting other elements into a known structure and scaling its cell"}, "values": {"plasma_frequency_eV": 1.97, "rms_fermi_velocity_1e5_m_per_s": 2.78, "resistivity_times_mean_free_path_1e-16_ohm_m2": 37.9, "lowest_plasma_frequency_eV": 0.73, "highest_plasma_frequency_eV": 3.0, "resistivity_times_mean_free_path_along_best_axis_1e-16_ohm_m2": 16.8, "resistivity_times_mean_free_path_along_worst_axis_1e-16_ohm_m2": 241}, "ground_state": {"method": "r²SCAN", "program": "dft", "energy_above_hull_meV_per_atom": 48, "magnetic_order": "antiferromagnetic"}, "notes_on_the_results": {"notes": ["The plasma frequency is 3.00 eV along a, 1.45 along b and 0.73 along c, with a root mean square of 1.97. On their own k-mesh, these sums have 0.59 states per eV and atom at the Fermi level.", "The resistivity times λ is 16.8 × 10⁻¹⁶ Ω m² along a, 65.3 along b and 241 along c, with a harmonic mean of 37.9."]}, "run_times": {"this_property": ["r²SCAN single point with band energies, 7 runs (16 atoms, 216 k-points, spin-polarised): from 75 s (bands at 45 k-points) to 3.7 min (bands at 320 k-points) on 16 vCPUs (AMD EPYC), summing to 19 min.", "BoltzTraP2, band interpolation and Boltzmann transport, 4 runs (16 atoms): from 3 s (24 bands, 45 irreducible k-points) to 8 s (26 bands, 550 irreducible k-points) on 4 vCPUs (AMD EPYC), summing to 19 s.", "Together these used 5.0 vCPU-hours."]}}